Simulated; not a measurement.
{"material": "Cmc2₁ Si₂N₂O(100) on Cm ScAl₃N₄(010) [wurtzite (11-20)]", "family": "junctions of semiconductors and insulators", "design": {"substrate": "ScAl3N4", "film": "Si2N2O", "fit": 1}, "method": "One abrupt interface between two stoichiometric slabs in vacuum, at 0 K, with the film strained to the substrate. Indices are on the axes of each space group's standard setting. Each crystal was relaxed beforehand in r²SCAN+rVV10 in VASP. The learned potential PET-MAD ranked its faces and endings, and with D3 chose the arrangement, and but for magnetic metals and some other magnets set the film's thinning and inner displacements and each slab's far face, which DFT holds as they are. r²SCAN+rVV10 in our DFT code (PAW, 480 eV, dipole correction) relaxed up to 6 Å on each side of the interface, and the same atoms of each slab alone, for up to three pairs of endings. The values are those of the pair with the highest work of separation less the cost of its two cuts, which is the potential's less what the bare slabs gain in DFT. That pair's bare film is then compared, by its shape, with a table, made once beforehand, of the substrates that this library's calculations relaxed for the same cut of its face. Here the most like of them lies clearly above the lowest in a cell that tiles this one, of those with no more paired anions. So the film is also started from that lowest slab, strained to fit, and relaxed and run in the same way as the search's. It ends 0.31 J/m² lower, so the work of separation, the film's bare levels and the dipole are that film's. The field that carries the film's band edges to the interface in the joined cell is still fitted with the search's own film. Band edges are those of the unstrained bulk crystals in HSE06, plus any spin–orbit shift, lined up by the atoms' potentials in each slab's middle, and followed to the interface along any field there.", "check_against_measurements": {"summary": "The valence offsets were compared with published measurements on 103 pairs, whatever face was measured, and the conduction offsets on 40, many of them derived from measured gaps. They were 0.91 and 0.93 eV off (root mean square). Half of the valence offsets were within 0.38 eV, but 19 missed by over 1 eV, and the worst by 3.9 eV. Sorted afterwards, those with a face that is said to be made neutral by a partly filled plane, or with a warning of a field, did no better than predicting no change, and those with a gap of over 6 eV were about 1.2 eV off. The work and the dipole are unchecked. About a fifth of the library was added after this comparison: most of its magnets, ordered alloys and semimetals, every crystal of over 24 atoms, and those with Pr, Nd or a noble gas.", "properties": {"valence offset": {"bar": "missed, with a mean error in a change of 0.92 eV, against a bar of 0.35 and 1.76 for predicting no change", "least_change_taken_as_resolved": "0.95 eV"}, "conduction offset": {"bar": "missed, with a mean error in a change of 0.70 eV, against a bar of 0.35 and 1.42 for predicting no change", "least_change_taken_as_resolved": "0.95 eV"}}}, "known_limit": "Our DFT code often warns that a k-mesh, which is shifted off Γ, lacks the crystal's symmetry. For 107 bulk crystals with that warning, the HSE06 gaps were within 0.1 eV of VASP's. Its effect on the slabs is untested.", "warnings": ["ScAl₃N₄ is a small ordered cell, which stands for a crystal whose mixed atoms are usually disordered. Its gap and band edges may differ from a random one's by a few tenths of an eV.", "Nothing tests how far the two crystals would react in time, or whether this interface could be grown. Other faces, endings or oxygen contents can give very different values."], "caution": "Some of these results are doubtful; see the notes after them.", "substrate": {"formula": "ScAl3N4", "space_group": "Cm", "lattice_lengths_A": [11.554, 3.202, 5.592], "face": "(010)", "cells_in_the_ending": 1, "outer_planes_before_relaxing": "ScAl₃N₄, ScAl₃N₄ at 1.6 Å", "on_the_relaxed_bare_face": "each element's outermost atom lies at a depth of 0.0 Å for Sc, 0.1 Å for N and 0.4 Å for Al", "hse06_gap_eV": 5.04, "r2scan_rvv10_gap_without_spin_orbit_coupling_eV": 4.23, "spin_orbit_coupling_included": false, "bare_ionisation_energy_eV": 6.02, "bare_electron_affinity_eV": 0.98}, "film": {"formula": "Si2N2O", "space_group": "Cmc2_1", "lattice_lengths_A": [8.874, 5.489, 4.849], "face": "(100)", "cells_in_the_ending": 1, "outer_planes_before_relaxing": "O, Si₂ at 1.6 Å, N₂ at 1.9 Å, N₂ at 2.5 Å (the cut goes through a plane of O₂, and leaves it partly filled, with O)", "on_the_relaxed_bare_face": "each element's outermost atom lies at a depth of 0.0 Å for O, 1.2 Å for Si and 1.4 Å for N", "note": "The lattice lengths are the unstrained crystal's, and the bare levels the strained film's.", "hse06_gap_eV": 6.65, "r2scan_rvv10_gap_without_spin_orbit_coupling_eV": 5.54, "spin_orbit_coupling_included": false, "bare_ionisation_energy_eV": 8.15, "bare_electron_affinity_eV": 1.5}, "fit": "2 cells of Si₂N₂O(100) on 1 of ScAl₃N₄(010), with [010] along [001], in 56.5 Å² and 196 atoms; the film is strained by +4.3% and +1.9% in the plane and −1.3% along its normal", "values": {"valence_offset_eV": -1.57, "conduction_offset_eV": 0.04, "work_of_separation_J_per_m2": 3.16, "shortest_distance_across_A": 1.72, "interface_dipole_eV": 0.56, "alignment": "between types I and II, as the two conduction edges are nearly level"}, "standard_errors": {}, "definitions": {"valence_offset_eV": "The film's valence edge less the substrate's.", "conduction_offset_eV": "The film's conduction edge less the substrate's.", "work_of_separation_J_per_m2": "The energy to part the interface into two relaxed slabs, with the film still strained.", "shortest_distance_across_A": "The shortest distance between an atom of the substrate and one of the film.", "interface_dipole_eV": "How far joining raises the film's levels against the substrate's, from where a common vacuum level puts them."}, "search": ["the learned potential PET-MAD, with D3's dispersion, relaxed 32 placings, and has a work of separation of 3.45 J/m² for this one, against its own bare slabs", "ScAl₃N₄ ends, before relaxing and in one cell of its face, in ScAl₃N₄, ScAl₃N₄ at 1.6 Å", "Si₂N₂O ends, before relaxing and in one cell of its face, in O, Si₂ at 1.6 Å, N₂ at 1.9 Å, N₂ at 2.5 Å (the cut goes through a plane of O₂, and leaves it partly filled, with O)", "ScAl₃N₄'s indices are on its ordered cell's axes, and its (010) is the (11-20) face of its parent wurtzite"], "other_endings": [], "bonding": "shortest distance across 1.72 Å (Si–N, the film's atom first); contacts within 1.17 times their covalent radii and 0.7 Å of both atoms' shortest: Si–N 3.5 per nm² at 1.72 Å, O–Al 3.5 per nm² at 1.81–1.82 Å, O–Sc 3.5 per nm² at 2.51 Å, N–Sc 1.8 per nm² at 2.57 Å", "structure": {"cell_A": [[5.592, 0.0, 0.0], [0.0, 10.111, 0.0], [0.0, 0.0, 53.76]], "symbols": "Sc Al Al Al N N N N Sc Al Al Al N N N N Sc Al Al Al N N N N Sc Al Al Al N N N N Sc Al Al Al N N N N Sc Al Al Al N N N N Sc Al Al Al N N N N Sc Al Al Al N N N N Sc Al Al Al N N N N Sc Al Al Al N N N N Sc Al Al Al N N N N Sc Al Al Al N N N N O Si Si N N N N Si Si O O Si Si N N N N Si Si O O Si Si N N N N Si Si O O Si Si N N N N Si Si O O Si Si N N N N Si Si O O Si Si N N N N Si Si O O Si Si N N N N Si Si O O Si Si N N N N Si Si O O Si Si N N N N Si Si O O Si Si N N N N Si Si O", "substrate_atoms": 96, "positions_from_the_learned_potential_A": [[2.72, 4.99, 6.68], [4.48, 2.71, 7.25], [3.01, 0.13, 7.13], [4.41, 7.66, 7.16], [4.64, 4.47, 6.96], [2.86, 1.93, 7.04], [4.55, 9.41, 6.76], [2.78, 6.93, 7.04], [0.03, 10.06, 8.35], [1.87, 7.6, 8.49], [5.57, 5.1, 8.45], [1.83, 2.55, 8.5], [2.0, 9.51, 8.49], [0.0, 7.06, 8.51], [1.73, 4.41, 8.37], [0.01, 2.03, 8.55], [2.77, 5.04, 10.03], [4.69, 2.62, 10.14], [2.84, 0.04, 10.1], [4.64, 7.6, 10.12], [4.78, 4.52, 10.09], [2.82, 2.01, 10.1], [4.58, 9.48, 10.03], [2.78, 7.12, 10.12], [0.0, 10.11, 11.68], [1.91, 7.68, 11.68], [0.04, 5.11, 11.68], [1.86, 2.54, 11.68], [2.0, 9.58, 11.68], [0.04, 7.07, 11.68], [1.76, 4.41, 11.68], [0.0, 2.08, 11.68], [2.8, 5.05, 13.28], [4.7, 2.63, 13.28], [2.83, 0.05, 13.28], [4.66, 7.6, 13.28], [4.79, 4.53, 13.28], [2.84, 2.01, 13.28], [4.55, 9.47, 13.28], [2.8, 7.13, 13.28], [0.0, 10.11, 14.88], [1.91, 7.68, 14.88], [0.04, 5.11, 14.88], [1.86, 2.54, 14.88], [2.0, 9.58, 14.88], [0.04, 7.07, 14.88], [1.76, 4.41, 14.88], [0.0, 2.08, 14.88], [2.8, 5.05, 16.49], [4.7, 2.63, 16.49], [2.83, 0.05, 16.49], [4.66, 7.6, 16.49], [4.79, 4.53, 16.49], [2.84, 2.01, 16.49], [4.55, 9.47, 16.49], [2.8, 7.13, 16.49], [0.0, 10.11, 18.09], [1.91, 7.68, 18.09], [0.04, 5.11, 18.09], [1.86, 2.54, 18.09], [2.0, 9.58, 18.09], [0.04, 7.07, 18.09], [1.76, 4.41, 18.09], [0.0, 2.08, 18.09], [2.78, 5.02, 19.75], [4.7, 2.61, 19.64], [2.83, 0.04, 19.7], [4.65, 7.6, 19.67], [4.78, 4.52, 19.69], [2.84, 2.01, 19.65], [4.57, 9.48, 19.75], [2.81, 7.1, 19.62], [5.56, 10.1, 21.43], [1.9, 7.63, 21.17], [0.04, 5.07, 21.28], [1.87, 2.51, 21.23], [1.95, 9.53, 21.3], [0.05, 7.02, 21.2], [1.79, 4.4, 21.48], [0.04, 2.04, 21.13], [2.83, 5.07, 23.14], [4.76, 2.48, 22.74], [2.8, 10.06, 22.9], [4.72, 7.51, 22.85], [4.74, 4.36, 22.88], [2.94, 1.86, 22.67], [4.5, 9.35, 23.09], [2.89, 7.07, 22.63], [5.31, 0.08, 24.75], [1.95, 7.52, 24.2], [0.19, 5.0, 24.23], [2.0, 2.3, 24.23], [1.8, 9.3, 24.76], [0.31, 6.75, 24.11], [1.69, 4.09, 24.86], [0.33, 1.7, 23.94], [4.53, 9.29, 47.08], [4.65, 4.1, 45.57], [0.63, 1.51, 44.97], [4.8, 2.37, 44.94], [0.58, 9.97, 44.92], [3.39, 9.93, 44.55], [2.02, 2.37, 44.62], [3.5, 1.5, 44.19], [1.92, 4.08, 44.18], [1.61, 9.22, 42.59], [3.71, 1.7, 42.59], [1.86, 4.01, 41.0], [3.48, 1.49, 41.0], [1.98, 2.31, 40.62], [3.35, 9.89, 40.62], [0.55, 9.89, 40.18], [4.77, 2.31, 40.18], [0.68, 1.49, 39.8], [4.65, 4.02, 39.8], [4.38, 9.26, 38.21], [0.96, 1.67, 38.2], [4.65, 4.01, 36.62], [0.68, 1.49, 36.62], [4.78, 2.31, 36.24], [0.56, 9.89, 36.24], [3.35, 9.89, 35.8], [1.98, 2.31, 35.8], [3.48, 1.49, 35.41], [1.85, 4.02, 35.41], [1.59, 9.26, 33.83], [3.76, 1.67, 33.82], [1.86, 4.01, 32.24], [3.48, 1.49, 32.23], [1.98, 2.31, 31.86], [3.35, 9.89, 31.86], [0.55, 9.89, 31.42], [4.77, 2.31, 31.41], [0.68, 1.49, 31.03], [4.65, 4.02, 31.03], [4.49, 9.29, 29.43], [0.88, 1.57, 29.43], [4.6, 4.14, 27.85], [0.58, 1.59, 27.84], [4.7, 2.43, 27.5], [0.43, 10.04, 27.2], [3.28, 10.02, 27.15], [1.89, 2.48, 27.18], [3.34, 1.62, 26.81], [1.81, 4.13, 26.58], [3.39, 1.67, 25.21], [4.53, 4.23, 47.08], [4.65, 9.16, 45.57], [0.63, 6.57, 44.97], [4.8, 7.43, 44.94], [0.58, 4.91, 44.92], [3.39, 4.88, 44.55], [2.02, 7.43, 44.62], [3.5, 6.56, 44.19], [1.92, 9.14, 44.18], [1.61, 4.17, 42.59], [3.71, 6.75, 42.59], [1.86, 9.07, 41.0], [3.48, 6.54, 41.0], [1.98, 7.36, 40.62], [3.35, 4.83, 40.62], [0.55, 4.84, 40.18], [4.77, 7.36, 40.18], [0.68, 6.54, 39.8], [4.65, 9.07, 39.8], [4.38, 4.2, 38.21], [0.96, 6.73, 38.2], [4.65, 9.07, 36.62], [0.68, 6.54, 36.62], [4.78, 7.36, 36.24], [0.56, 4.83, 36.24], [3.35, 4.84, 35.8], [1.98, 7.36, 35.8], [3.48, 6.54, 35.41], [1.86, 9.07, 35.41], [1.59, 4.2, 33.83], [3.76, 6.73, 33.82], [1.86, 9.07, 32.24], [3.48, 6.54, 32.23], [1.98, 7.36, 31.86], [3.35, 4.83, 31.86], [0.55, 4.84, 31.42], [4.77, 7.36, 31.41], [0.68, 6.54, 31.03], [4.65, 9.07, 31.03], [4.44, 4.27, 29.45], [0.85, 6.7, 29.42], [4.6, 9.16, 27.83], [0.59, 6.67, 27.81], [4.69, 7.48, 27.39], [0.44, 4.99, 27.3], [3.25, 4.95, 27.15], [1.9, 7.55, 27.11], [3.34, 6.64, 26.69], [1.87, 9.21, 26.49], [3.22, 6.6, 25.09]], "relaxed_positions_A": [[2.72, 4.99, 6.68], [4.48, 2.71, 7.25], [3.01, 0.13, 7.13], [4.41, 7.66, 7.16], [4.64, 4.47, 6.96], [2.86, 1.93, 7.04], [4.55, 9.41, 6.76], [2.78, 6.93, 7.04], [0.03, 10.06, 8.35], [1.87, 7.6, 8.49], [5.57, 5.1, 8.45], [1.83, 2.55, 8.5], [2.0, 9.51, 8.49], [0.0, 7.06, 8.51], [1.73, 4.41, 8.37], [0.01, 2.03, 8.55], [2.77, 5.04, 10.03], [4.69, 2.62, 10.14], [2.84, 0.04, 10.1], [4.64, 7.6, 10.12], [4.78, 4.52, 10.09], [2.82, 2.01, 10.1], [4.58, 9.48, 10.03], [2.78, 7.12, 10.12], [0.0, 10.11, 11.68], [1.91, 7.68, 11.68], [0.04, 5.11, 11.68], [1.86, 2.54, 11.68], [2.0, 9.58, 11.68], [0.04, 7.07, 11.68], [1.76, 4.41, 11.68], [0.0, 2.08, 11.68], [2.8, 5.05, 13.28], [4.7, 2.63, 13.28], [2.83, 0.05, 13.28], [4.66, 7.6, 13.28], [4.79, 4.53, 13.28], [2.84, 2.01, 13.28], [4.55, 9.47, 13.28], [2.8, 7.13, 13.28], [0.0, 10.11, 14.88], [1.91, 7.68, 14.88], [0.04, 5.11, 14.88], [1.86, 2.54, 14.88], [2.0, 9.58, 14.88], [0.04, 7.07, 14.88], [1.76, 4.41, 14.88], [0.0, 2.08, 14.88], [2.8, 5.05, 16.49], [4.7, 2.63, 16.49], [2.83, 0.05, 16.49], [4.66, 7.6, 16.49], [4.79, 4.53, 16.49], [2.84, 2.01, 16.49], [4.55, 9.47, 16.49], [2.8, 7.13, 16.49], [0.0, 10.11, 18.09], [1.91, 7.68, 18.09], [0.04, 5.11, 18.09], [1.86, 2.54, 18.09], [2.0, 9.58, 18.09], [0.04, 7.07, 18.09], [1.76, 4.41, 18.09], [0.0, 2.08, 18.09], [2.78, 5.01, 19.76], [4.7, 2.61, 19.64], [2.83, 0.06, 19.7], [4.65, 7.6, 19.67], [4.79, 4.52, 19.7], [2.84, 2.02, 19.65], [4.57, 9.48, 19.75], [2.81, 7.09, 19.62], [5.56, 10.09, 21.43], [1.9, 7.63, 21.18], [0.04, 5.08, 21.29], [1.87, 2.52, 21.24], [1.96, 9.53, 21.3], [0.05, 7.04, 21.21], [1.79, 4.4, 21.5], [0.04, 2.03, 21.14], [2.81, 5.09, 23.16], [4.76, 2.49, 22.75], [2.81, 10.06, 22.88], [4.73, 7.51, 22.86], [4.72, 4.37, 22.88], [2.94, 1.87, 22.69], [4.51, 9.36, 23.11], [2.89, 7.08, 22.65], [5.3, 0.11, 24.77], [1.94, 7.53, 24.21], [0.17, 4.99, 24.24], [2.0, 2.3, 24.25], [1.78, 9.3, 24.8], [0.32, 6.74, 24.11], [1.67, 4.08, 24.88], [0.32, 1.72, 23.97], [4.51, 9.27, 47.11], [4.63, 4.09, 45.6], [0.61, 1.5, 45.0], [4.78, 2.36, 44.97], [0.56, 9.95, 44.95], [3.37, 9.92, 44.58], [2.0, 2.36, 44.65], [3.48, 1.49, 44.22], [1.9, 4.07, 44.21], [1.59, 9.21, 42.62], [3.69, 1.68, 42.62], [1.84, 4.0, 41.03], [3.46, 1.47, 41.03], [1.96, 2.29, 40.65], [3.33, 9.88, 40.65], [0.53, 9.88, 40.21], [4.75, 2.3, 40.21], [0.66, 1.48, 39.83], [4.63, 4.0, 39.83], [4.36, 9.25, 38.24], [0.94, 1.66, 38.23], [4.63, 4.0, 36.65], [0.66, 1.47, 36.65], [4.76, 2.29, 36.27], [0.54, 9.88, 36.27], [3.33, 9.88, 35.83], [1.96, 2.3, 35.83], [3.46, 1.48, 35.44], [1.83, 4.0, 35.44], [1.57, 9.25, 33.85], [3.74, 1.66, 33.85], [1.84, 4.0, 32.27], [3.46, 1.47, 32.26], [1.96, 2.29, 31.88], [3.33, 9.88, 31.89], [0.53, 9.88, 31.45], [4.75, 2.3, 31.44], [0.66, 1.48, 31.06], [4.63, 4.0, 31.06], [4.46, 9.29, 29.47], [0.87, 1.56, 29.46], [4.57, 4.13, 27.88], [0.56, 1.58, 27.88], [4.68, 2.42, 27.54], [0.4, 10.03, 27.24], [3.24, 10.01, 27.19], [1.86, 2.47, 27.2], [3.32, 1.61, 26.84], [1.78, 4.12, 26.6], [3.38, 1.66, 25.24], [4.51, 4.22, 47.11], [4.63, 9.15, 45.6], [0.61, 6.56, 45.0], [4.78, 7.42, 44.97], [0.56, 4.9, 44.95], [3.37, 4.87, 44.58], [2.0, 7.41, 44.65], [3.48, 6.55, 44.22], [1.9, 9.13, 44.21], [1.59, 4.16, 42.62], [3.69, 6.74, 42.62], [1.84, 9.06, 41.03], [3.46, 6.53, 41.03], [1.96, 7.35, 40.65], [3.33, 4.82, 40.65], [0.53, 4.82, 40.21], [4.75, 7.35, 40.21], [0.66, 6.53, 39.83], [4.63, 9.06, 39.83], [4.36, 4.19, 38.24], [0.94, 6.71, 38.23], [4.63, 9.06, 36.65], [0.66, 6.53, 36.65], [4.76, 7.35, 36.27], [0.54, 4.82, 36.27], [3.33, 4.82, 35.83], [1.96, 7.35, 35.83], [3.46, 6.53, 35.44], [1.83, 9.06, 35.44], [1.57, 4.19, 33.85], [3.74, 6.71, 33.85], [1.84, 9.06, 32.27], [3.46, 6.53, 32.26], [1.96, 7.35, 31.88], [3.33, 4.82, 31.89], [0.53, 4.82, 31.45], [4.75, 7.35, 31.44], [0.66, 6.53, 31.06], [4.63, 9.06, 31.06], [4.41, 4.26, 29.49], [0.84, 6.7, 29.45], [4.58, 9.15, 27.87], [0.57, 6.66, 27.85], [4.67, 7.47, 27.43], [0.43, 4.97, 27.34], [3.23, 4.94, 27.17], [1.88, 7.54, 27.15], [3.32, 6.62, 26.72], [1.84, 9.19, 26.52], [3.2, 6.61, 25.12]], "largest_force_eV_per_A": 0.046}, "notes_on_the_results": {"warnings": ["Alone, the slab of Si₂N₂O has states deep in its gap, as a face that isn't fully reconstructed does. Its bare levels, the dipole and the work may therefore be far from a real surface's, and so may the line-up where the crystals hardly bond.", "Alone, the slab of Si₂N₂O has rearranged, moving an atom of O by 1.7 Å. Its bare levels are that slab's, and the work is measured against it.", "The joined cell is the search's own, and wasn't started again from the lower bare film, so it may not be the lowest. A lower one would have a higher work, and could have another line-up and dipole.", "The comparison with measurements had each search's own bare slabs and joined cell, so it doesn't test a work that is found this way."]}, "run_times": ["structure search with the learned potential PET-MAD and D3 (196 atoms): 456 s on 16 vCPUs (AMD EPYC).", "r²SCAN+rVV10 potentials and edges of a bulk crystal in our DFT code, 2 runs (8 to 10 atoms): 4 to 12 s each on 16 vCPUs (AMD EPYC).", "HSE06 band edges of a bulk crystal in our DFT code, 2 runs (8 to 10 atoms): 7 to 8 s each on 16 vCPUs (AMD EPYC).", "r²SCAN+rVV10 relaxation of a slab in our DFT code, 3 runs (96 to 196 atoms): 71 to 279 s each on 16 vCPUs (AMD EPYC).", "r²SCAN+rVV10 single point of a slab in our DFT code, 3 runs (96 to 196 atoms): 23 to 181 s each on 16 vCPUs (AMD EPYC, Intel Xeon).", "r²SCAN+rVV10 relaxation of the film that starts from the table's slab in our DFT code (100 atoms): 184 s on 16 vCPUs (Intel Xeon).", "r²SCAN+rVV10 single point of the film that starts from the table's slab in our DFT code (100 atoms): 122 s on 16 vCPUs (Intel Xeon).", "HSE06 band edges of ScAl₃N₄, at listed points and over the zone, in our DFT code (8 atoms): 13 s on 16 vCPUs (AMD EPYC).", "HSE06 band edges of Si₂N₂O, at listed points and over the zone, in our DFT code (10 atoms): 11 s on 16 vCPUs (AMD EPYC)."]}